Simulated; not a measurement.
{"subject": "Diffusion of Cu along the Σ5 (310)[001] symmetric tilt boundary of Au (fcc)", "series": ["Solutes and the host's own atoms diffusing along the Σ5 (310)[001] symmetric tilt boundary of Au (fcc), in which the moving element changes", "Diffusion of Cu along grain boundaries of Au (fcc), in which the boundary changes", "Diffusion of Cu along the Σ5 (310)[001] symmetric tilt boundary of metals, in which the host changes"], "method": "Plane-wave PAW r²SCAN, at a cutoff of 450 eV, with no spin–orbit coupling, zero-point energy, tunnelling or entropy. The periodic cell has 74 sites and one defect, 7.7 Å from its images. Its size is fixed, as are the atoms at its second boundary, 12.4 Å away. The perfect crystal's cell has 108 sites, and meshes that are about as dense. A learned potential proposed the defect's forms and the hops between them, some of several atoms at once, within about 4.5 Å of the boundary. An optimiser of ours then relaxed on r²SCAN's forces the forms that might be lowest, and the forms and saddles of the lowest routes, aiming at 0.03 eV/Å, on 6 k-points and with a Gaussian smearing of 0.25 eV. Those runs had no spin. It passed by those of the host's hops that the potential, corrected by the case's DFT results, put about 0.3 eV or more under their route's top. Hops in which atoms pass from site to site in a ring round the cell were left out. Each relaxed hop was traced from end to end, in steps that move no atom by more than about 1 Å, so a short one may have no points but its ends and its top. No frequencies were calculated. Each energy is a single point on 43 k-points, with a search for lower electronic states, extrapolated from a smearing of 0.15 eV. There the program solves a few k-points and interpolates to the rest, and the search's trials take a coarser mesh. The other methods are such single points on r²SCAN's deciding structures, on 43 k-points, scaled to their own volume of Au: PBEsol (360 eV, lengths × 0.9893) and RPBE (360 eV, lengths × 1.0183). Lengths, charges and moments are r²SCAN's. A route is a chain of hops that carries Cu on without end, at least partly along the named direction, and its migration barrier is its highest point over that defect's lowest form. A guest and its vacancy or extra atom travel together, within about half the cell's width, so routes on which they part are left out. Each activation energy counts from the lowest state in its own cell, so where the boundary binds the mover it can have a higher one than the crystal and still carry more. An activation energy adds the cost of forming that defect from the lowest state of Cu in the same cell, with the host's atoms taken from or given to the perfect crystal.", "known_errors": "In random cases without a gap, a second search, twice as hard and on another potential, changed the easiest direction's value by 0.03 eV on average (2% of the mean value), and by over 0.1 eV in 4 of 32, and the other direction's by 0.02 eV on average (1% of the mean value), and by over 0.1 eV in 3 of 32. In tests, mostly of metals' grain boundaries, a new search in a cell of about twice the area changed the easiest direction's value by 0.15 eV on average (8% of the mean value), and by over 0.1 eV in 7 of 12, and the other direction's by 0.13 eV on average (6% of the mean value), and by over 0.1 eV in 3 of 11. One ordered boundary or interface at 0 K isn't a real one, which is more disordered and has many routes.", "lab_check": "This sort missed its lab check, of activation energies in metals. Differences between guests in one metal were off by 0.41 eV, or 148% of their measured size. Differences between metals' self-diffusion were off by 0.50 eV, or 54% of their measured size. Most guests' measurements are of the triple product, which includes segregation, and were compared with the route's top over the guest in the perfect crystal. The median of three of our higher-energy boundaries stood for a polycrystal. Each was taken in its easiest direction, though a real polycrystal needs the harder ones too.", "clean_boundary": {"method": "r²SCAN", "crystal": "fcc", "sigma": 5, "disorientation_deg": 36.87, "energy_J_m2": 0.393, "excess_volume_A": 0.33, "work_of_separation_J_m2": 1.78, "roomiest_hole_radius_A": 2.22, "roomiest_hole_radius_in_the_bulk_A": 2.06, "repeat_in_coincidence_cells": 2, "found_by": "A search of 6,749 trials on interatomic potentials, ranked by the learned PET-MAD, varied the grains' slide, the boundary's number of atoms and its repeat, at the crystal's composition. r²SCAN relaxed the lowest candidates, and this is the lowest of those that ended soundly, or the simplest that ties with it. Another form lies within 3% of its energy."}, "doubts": ["Some of these results are doubtful; see the notes after them."], "in_the_perfect_crystal": [{"defect": "Cu on a site", "searched": {"PET-MAD": {"starts": 5, "forms": 1}, "r²SCAN": {"forms": 1}}, "forms": [{"form": "A", "Cu": {"neighbours_A": {"Au": [2.86, 2.86, 2.86, 2.86, 2.86, 2.86, 2.86, 2.86, 2.86, 2.86, 2.86, 2.86]}, "next_atom_beyond_those_A": 4.13, "Voronoi_volume_A3": 16.6, "from_the_nearest_Au_site_A": 0.0, "Bader_charge_e": 0.44}, "over_the_lowest_form_eV": {"r²SCAN": 0.0}}], "lowest_form_over_the_lowest_state_of_Cu_here_eV": {"r²SCAN": 0.0, "PBEsol": 0.0, "RPBE": 0.0}}, {"defect": "Cu in place of Au, with one Au vacancy", "searched": {"PET-MAD": {"starts": 20, "forms": 4, "paths": 6}, "r²SCAN": {"forms": 4, "paths": 2}}, "forms": [{"form": "A", "Cu": {"neighbours_A": {"Au": [2.84, 2.84, 2.84, 2.84, 2.84, 2.84, 2.84, 2.85, 2.88, 2.88, 2.88, 2.89]}, "next_atom_beyond_those_A": 4.13, "Voronoi_volume_A3": 16.5, "from_the_nearest_Au_site_A": 0.04, "Bader_charge_e": 0.44}, "emptiest_Au_site_before_it_was_emptied": {"neighbours_A": {"Au": [2.92, 2.92, 2.92, 2.92, 2.92, 2.92, 2.92, 2.92, 2.92, 2.92, 2.92, 2.92]}, "next_atom_beyond_those_A": 4.12, "Voronoi_volume_A3": 17.5}, "nearest_atom_to_that_site_now_A": 2.84, "Cu_to_that_A": 4.08, "over_the_lowest_form_eV": {"r²SCAN": 0.0}}, {"form": "B", "Cu": {"neighbours_A": {"Au": [2.85, 2.85, 2.85, 2.86, 2.86, 2.86, 2.86, 2.86, 2.86, 2.86, 2.87, 2.94]}, "next_atom_beyond_those_A": 4.12, "Voronoi_volume_A3": 16.6, "from_the_nearest_Au_site_A": 0.0, "Bader_charge_e": 0.44}, "emptiest_Au_site_before_it_was_emptied": {"neighbours_A": {"Au": [2.92, 2.92, 2.92, 2.92, 2.92, 2.92, 2.92, 2.92, 2.92, 2.92, 2.92, 2.92]}, "next_atom_beyond_those_A": 4.12, "Voronoi_volume_A3": 17.5}, "nearest_atom_to_that_site_now_A": 2.85, "Cu_to_that_A": 5.84, "over_the_lowest_form_eV": {"r²SCAN": 0.03}}, {"form": "C", "Cu": {"neighbours_A": {"Au": [2.81, 2.81, 2.81, 2.81, 2.84, 2.84, 2.85, 2.85, 2.85, 2.85, 2.86]}, "next_atom_beyond_those_A": 4.1, "Voronoi_volume_A3": 17.1, "from_the_nearest_Au_site_A": 0.02, "Bader_charge_e": 0.43}, "emptiest_Au_site_before_it_was_emptied": {"neighbours_A": {"Au": [2.92, 2.92, 2.92, 2.92, 2.92, 2.92, 2.92, 2.92, 2.92, 2.92, 2.92, 2.92]}, "next_atom_beyond_those_A": 4.12, "Voronoi_volume_A3": 17.5}, "nearest_atom_to_that_site_now_A": 2.79, "Cu_to_that_A": 2.93, "over_the_lowest_form_eV": {"r²SCAN": 0.08}}], "lowest_form_over_the_lowest_state_of_Cu_here_eV": {"r²SCAN": 0.42, "PBEsol": 0.6, "RPBE": 0.3}, "main_hops": [{"hop": 1, "between_forms": ["C", "C"], "atoms_that_move_A": [["Au", 2.66]], "Au_at_the_top": {"neighbours_A": {"Cu": [2.55], "Au": [2.66, 2.69, 2.76, 2.94, 2.94]}, "next_atom_beyond_those_A": 3.3, "Voronoi_volume_A3": 21.3, "Bader_charge_e": -0.07}, "top_over_its_two_ends_eV": {"r²SCAN": [0.35, 0.35]}}, {"hop": 2, "between_forms": ["C", "C"], "atoms_that_move_A": [["Cu", 2.95]], "Cu_at_the_top": {"neighbours_A": {"Au": [2.55, 2.55, 2.55, 2.56, 3.09, 3.09, 3.11, 3.11]}, "next_atom_beyond_those_A": 3.8, "Voronoi_volume_A3": 20.4, "Bader_charge_e": 0.42}}], "lowest_route_in_any_direction": {"hops_in_a_repeat": 4, "repeat_A": 2.91, "highest_hop": 2, "migration_barrier_eV": {"r²SCAN": 0.52, "PBEsol": 0.64, "RPBE": 0.49}}}, {"defect": "Cu as an interstitial, or on a site beside an interstitial Au atom", "not_calculated": "The learned potential put this defect's forms, and any routes that it found, over 1 eV above another's."}], "at_the_boundary": [{"defect": "Cu on a site", "searched": {"PET-MAD": {"starts": 42, "forms": 26}, "r²SCAN": {"forms": 4}}, "forms": [{"form": "A", "Cu": {"height_A": 2.17, "neighbours_A": {"Au": [2.63, 2.63, 2.68, 2.7, 2.7, 2.7, 2.83, 2.84, 2.87, 2.88]}, "next_atom_beyond_those_A": 3.58, "Voronoi_volume_A3": 15.8, "from_the_nearest_Au_site_A": 0.26, "Bader_charge_e": 0.41}, "host_atoms_well_off_their_sites": 1, "over_the_lowest_form_eV": {"r²SCAN": 0.0}}, {"form": "B", "Cu": {"height_A": 2.18, "neighbours_A": {"Au": [2.63, 2.63, 2.69, 2.7, 2.7, 2.71, 2.83, 2.84, 2.86, 2.86]}, "next_atom_beyond_those_A": 3.58, "Voronoi_volume_A3": 15.8, "from_the_nearest_Au_site_A": 0.26, "Bader_charge_e": 0.41}, "host_atoms_well_off_their_sites": 1, "over_the_lowest_form_eV": {"r²SCAN": 0.01}}, {"form": "C", "Cu": {"height_A": 0.34, "neighbours_A": {"Au": [2.62, 2.62, 2.62, 2.63, 2.64, 2.68, 2.69, 2.86, 3.01, 3.02]}, "next_atom_beyond_those_A": 3.69, "Voronoi_volume_A3": 15.6, "from_the_nearest_Au_site_A": 0.17, "Bader_charge_e": 0.39}, "over_the_lowest_form_eV": {"r²SCAN": 0.06}}], "lowest_form_over_the_lowest_state_of_Cu_here_eV": {"r²SCAN": 0.0, "PBEsol": 0.0, "RPBE": 0.0}}, {"defect": "Cu in place of Au, with one Au vacancy", "searched": {"PET-MAD": {"starts": 292, "forms": 412, "paths": 1004}, "r²SCAN": {"forms": 78, "paths": 46, "further_tops_looked_at": 68}}, "forms": [{"form": "A", "Cu": {"height_A": 0.83, "neighbours_A": {"Au": [2.63, 2.66, 2.71, 2.71, 2.72, 2.73, 2.86, 2.86, 2.87, 2.88]}, "next_atom_beyond_those_A": 3.9, "Voronoi_volume_A3": 16.4, "from_the_nearest_Au_site_A": 0.55, "Bader_charge_e": 0.42}, "emptiest_Au_site_before_it_was_emptied": {"height_A": 0.21, "neighbours_A": {"Au": [2.73, 2.76, 2.78, 2.79, 2.81, 2.82, 2.82, 2.82, 3.09, 3.1]}, "next_atom_beyond_those_A": 3.82, "Voronoi_volume_A3": 17.9}, "nearest_atom_to_that_site_now_A": 1.71, "Cu_to_that_A": 2.31, "host_atoms_well_off_their_sites": 1, "over_the_lowest_form_eV": {"r²SCAN": 0.0}}, {"form": "B", "Cu": {"height_A": 0.17, "neighbours_A": {"Au": [2.62, 2.63, 2.66, 2.68, 2.69, 2.74, 2.77, 2.78, 2.78, 3.12]}, "next_atom_beyond_those_A": 3.8, "Voronoi_volume_A3": 16.0, "from_the_nearest_Au_site_A": 0.22, "Bader_charge_e": 0.41}, "emptiest_Au_site_before_it_was_emptied": {"height_A": 0.75, "neighbours_A": {"Au": [2.73, 2.78, 2.79, 2.8, 2.8, 2.86, 2.87, 2.87, 3.02, 3.23, 3.44]}, "next_atom_beyond_those_A": 3.78, "Voronoi_volume_A3": 18.1}, "nearest_atom_to_that_site_now_A": 2.0, "Cu_to_that_A": 2.58, "host_atoms_well_off_their_sites": 1, "over_the_lowest_form_eV": {"r²SCAN": 0.02}}, {"form": "C", "Cu": {"height_A": 0.94, "neighbours_A": {"Au": [2.63, 2.64, 2.66, 2.68, 2.68, 2.73, 2.76, 2.77, 2.79, 3.12]}, "next_atom_beyond_those_A": 3.8, "Voronoi_volume_A3": 16.0, "from_the_nearest_Au_site_A": 0.43, "Bader_charge_e": 0.41}, "emptiest_Au_site_before_it_was_emptied": {"height_A": 0.75, "neighbours_A": {"Au": [2.73, 2.78, 2.79, 2.8, 2.8, 2.86, 2.87, 2.87, 3.02, 3.23, 3.44]}, "next_atom_beyond_those_A": 3.78, "Voronoi_volume_A3": 18.1}, "nearest_atom_to_that_site_now_A": 2.25, "Cu_to_that_A": 3.4, "over_the_lowest_form_eV": {"r²SCAN": 0.02}}, {"form": "D", "Cu": {"height_A": 3.19, "neighbours_A": {"Au": [2.62, 2.69, 2.7, 2.71, 2.71, 2.75, 2.8, 2.9]}, "next_atom_beyond_those_A": 3.23, "Voronoi_volume_A3": 18.0, "from_the_nearest_Au_site_A": 1.62, "Bader_charge_e": 0.42}, "emptiest_Au_site_before_it_was_emptied": {"height_A": 1.44, "neighbours_A": {"Au": [2.76, 2.82, 2.84, 2.84, 2.84, 2.84, 2.86, 2.86, 2.95, 2.96]}, "next_atom_beyond_those_A": 3.44, "Voronoi_volume_A3": 17.5}, "nearest_atom_to_that_site_now_A": 2.32, "Cu_to_that_A": 2.51, "host_atoms_well_off_their_sites": 7, "over_the_lowest_form_eV": {"r²SCAN": 0.2}}, {"form": "E", "Cu": {"height_A": 1.1, "neighbours_A": {"Au": [2.59, 2.61, 2.62, 2.62, 2.65, 2.67, 2.68, 2.94, 3.02, 3.03]}, "next_atom_beyond_those_A": 3.66, "Voronoi_volume_A3": 15.6, "from_the_nearest_Au_site_A": 0.63, "Bader_charge_e": 0.39}, "emptiest_Au_site_before_it_was_emptied": {"height_A": 2.44, "neighbours_A": {"Au": [2.82, 2.85, 2.85, 2.95, 2.96, 2.98, 2.99, 3.0, 3.0, 3.0, 3.04]}, "next_atom_beyond_those_A": 3.71, "Voronoi_volume_A3": 19.1}, "nearest_atom_to_that_site_now_A": 2.56, "Cu_to_that_A": 4.3, "host_atoms_well_off_their_sites": 2, "over_the_lowest_form_eV": {"r²SCAN": 0.21}}, {"form": "F", "Cu": {"height_A": 0.08, "neighbours_A": {"Au": [2.62, 2.69, 2.69, 2.7, 2.71, 2.74, 2.77, 2.89]}, "next_atom_beyond_those_A": 3.34, "Voronoi_volume_A3": 17.9, "from_the_nearest_Au_site_A": 1.18, "Bader_charge_e": 0.41}, "emptiest_Au_site_before_it_was_emptied": {"height_A": 1.93, "neighbours_A": {"Au": [2.79, 2.81, 2.82, 2.85, 2.86, 2.88, 2.92, 2.95, 2.96, 3.05, 3.23]}, "next_atom_beyond_those_A": 3.79, "Voronoi_volume_A3": 18.3}, "nearest_atom_to_that_site_now_A": 2.34, "Cu_to_that_A": 2.34, "host_atoms_well_off_their_sites": 1, "over_the_lowest_form_eV": {"r²SCAN": 0.22}}, {"form": "G", "Cu": {"height_A": 1.4, "neighbours_A": {"Au": [2.67, 2.75, 2.75, 2.78, 2.79, 2.82, 2.83, 2.88, 2.94, 2.96, 3.18]}, "next_atom_beyond_those_A": 4.05, "Voronoi_volume_A3": 17.4, "from_the_nearest_Au_site_A": 0.66, "Bader_charge_e": 0.43}, "emptiest_Au_site_before_it_was_emptied": {"height_A": 4.03, "neighbours_A": {"Au": [2.8, 2.82, 2.84, 2.86, 2.87, 2.87, 2.93, 2.94, 2.98, 2.98, 3.04, 3.04]}, "next_atom_beyond_those_A": 4.05, "Voronoi_volume_A3": 17.4}, "nearest_atom_to_that_site_now_A": 1.71, "Cu_to_that_A": 2.67, "host_atoms_well_off_their_sites": 7, "over_the_lowest_form_eV": {"r²SCAN": 0.24}}, {"form": "H", "Cu": {"height_A": 0.71, "neighbours_A": {"Au": [2.59, 2.65, 2.66, 2.67, 2.68, 2.69, 2.73, 2.77]}, "next_atom_beyond_those_A": 3.15, "Voronoi_volume_A3": 16.3, "from_the_nearest_Au_site_A": 0.09, "Bader_charge_e": 0.4}, "emptiest_Au_site_before_it_was_emptied": {"height_A": 2.44, "neighbours_A": {"Au": [2.82, 2.85, 2.85, 2.95, 2.96, 2.98, 2.99, 3.0, 3.0, 3.0, 3.04]}, "next_atom_beyond_those_A": 3.71, "Voronoi_volume_A3": 19.1}, "nearest_atom_to_that_site_now_A": 2.57, "Cu_to_that_A": 3.71, "over_the_lowest_form_eV": {"r²SCAN": 0.37}}], "main_hops": [{"hop": 1, "between_forms": ["one that isn't listed", "one that isn't listed"], "atoms_that_move_A": [["Au", 2.47], ["Au", 2.37], ["Au", 1.71]], "Au_at_the_top": {"height_A": 2.5, "neighbours_A": {"Au": [2.72, 2.73, 2.73, 2.76, 2.8, 2.87, 2.9, 3.13, 3.38]}, "next_atom_beyond_those_A": 3.55, "Voronoi_volume_A3": 19.3, "Bader_charge_e": -0.02}, "top_over_the_lowest_form_eV": {"r²SCAN": 0.39}}, {"hop": 2, "between_forms": ["one that isn't listed", "F"], "atoms_that_move_A": [["Au", 2.04], ["Au", 0.94]], "Au_at_the_top": {"height_A": 0.81, "neighbours_A": {"Cu": [2.61], "Au": [2.66, 2.7, 2.77, 2.77]}, "next_atom_beyond_those_A": 3.35, "Voronoi_volume_A3": 21.0, "Bader_charge_e": -0.06}, "top_over_the_lowest_form_eV": {"r²SCAN": 0.42}}, {"hop": 3, "between_forms": ["H", "F"], "atoms_that_move_A": [["Au", 2.45], ["Cu", 1.12], ["Au", 0.84]], "Cu_at_the_top": {"height_A": 0.63, "neighbours_A": {"Au": [2.57, 2.57, 2.59, 2.6, 2.65, 2.76, 2.77, 2.87, 2.89]}, "next_atom_beyond_those_A": 3.56, "Voronoi_volume_A3": 15.6, "Bader_charge_e": 0.4}, "top_over_its_two_ends_eV": {"r²SCAN": [0.07, 0.22]}}, {"hop": 4, "between_forms": ["one that isn't listed", "one that isn't listed"], "atoms_that_move_A": [["Au", 1.85], ["Au", 1.68], ["Au", 0.8]], "Au_at_the_top": {"height_A": 0.96, "neighbours_A": {"Au": [2.67, 2.72, 2.77, 2.79, 2.87, 2.94, 3.23]}, "next_atom_beyond_those_A": 3.38, "Voronoi_volume_A3": 22.0, "Bader_charge_e": -0.01}, "top_over_the_lowest_form_eV": {"r²SCAN": 0.46}}, {"hop": 5, "between_forms": ["H", "E"], "atoms_that_move_A": [["Au", 1.79], ["Au", 1.13], ["Au", 1.0]], "Au_at_the_top": {"height_A": 0.38, "neighbours_A": {"Au": [2.68, 2.69, 2.79, 2.8, 2.82, 2.84, 3.02, 3.25], "Cu": [2.81]}, "next_atom_beyond_those_A": 3.72, "Voronoi_volume_A3": 19.3, "Bader_charge_e": -0.07}, "top_over_its_two_ends_eV": {"r²SCAN": [0.1, 0.25]}, "top_over_the_lowest_form_eV": {"r²SCAN": 0.47}}, {"hop": 6, "between_forms": ["D", "G"], "atoms_that_move_A": [["Cu", 2.32]], "Cu_at_the_top": {"height_A": 2.3, "neighbours_A": {"Au": [2.54, 2.59, 2.63, 2.63, 2.66]}, "next_atom_beyond_those_A": 3.02, "Voronoi_volume_A3": 19.6, "Bader_charge_e": 0.42}, "top_over_its_two_ends_eV": {"r²SCAN": [0.28, 0.24]}, "top_over_the_lowest_form_eV": {"r²SCAN": 0.48}}, {"hop": 7, "between_forms": ["one that isn't listed", "one that isn't listed"], "atoms_that_move_A": [["Au", 2.45], ["Au", 1.7], ["Au", 1.14], ["Au", 0.99]], "Au_at_the_top": {"height_A": 0.74, "neighbours_A": {"Cu": [2.56], "Au": [2.73, 2.82, 2.84, 2.92, 2.96, 3.16, 3.21, 3.23, 3.27]}, "next_atom_beyond_those_A": 3.42, "Voronoi_volume_A3": 20.6, "Bader_charge_e": -0.06}}], "lowest_route_along_[001]": {"highest_hop": 5, "migration_barrier_eV": {"r²SCAN": 0.47, "PBEsol": 0.69, "RPBE": 0.36}}, "lowest_route_along_[1-30]": {"highest_hop": 7}}, {"defect": "Cu as an interstitial, or on a site beside an interstitial Au atom", "searched": {"PET-MAD": {"starts": 294, "forms": 157, "paths": 1792}, "r²SCAN": {"forms": 21, "paths": 14, "further_tops_looked_at": 115}}, "forms": [{"form": "A", "Cu": {"height_A": 2.82, "neighbours_A": {"Au": [2.47, 2.52, 2.58, 2.58, 2.59, 2.66, 2.66, 2.72, 2.73]}, "next_atom_beyond_those_A": 3.3, "Voronoi_volume_A3": 13.9, "from_the_nearest_Au_site_A": 0.94, "Bader_charge_e": 0.37}, "Au_atom_farthest_off_a_site": {"height_A": 0.51, "neighbours_A": {"Cu": [2.47], "Au": [2.76, 2.76, 2.81, 2.81, 2.86, 2.95, 2.98, 2.98, 3.0, 3.01]}, "next_atom_beyond_those_A": 4.04, "Voronoi_volume_A3": 17.1, "from_the_nearest_Au_site_A": 1.53}, "Cu_to_that_A": 2.47, "host_atoms_well_off_their_sites": 3, "over_the_lowest_form_eV": {"r²SCAN": 0.0}}, {"form": "B", "Cu": {"height_A": 0.43, "neighbours_A": {"Au": [2.47, 2.52, 2.58, 2.58, 2.59, 2.65, 2.66, 2.72, 2.73]}, "next_atom_beyond_those_A": 3.3, "Voronoi_volume_A3": 13.9, "from_the_nearest_Au_site_A": 1.97, "Bader_charge_e": 0.36}, "host_atoms_well_off_their_sites": 3, "over_the_lowest_form_eV": {"r²SCAN": 0.0}}, {"form": "C", "Cu": {"height_A": 0.43, "neighbours_A": {"Au": [2.47, 2.52, 2.58, 2.58, 2.59, 2.65, 2.66, 2.73, 2.73]}, "next_atom_beyond_those_A": 3.3, "Voronoi_volume_A3": 13.9, "from_the_nearest_Au_site_A": 0.6, "Bader_charge_e": 0.36}, "Au_atom_farthest_off_a_site": {"height_A": 0.15, "neighbours_A": {"Cu": [2.58], "Au": [2.74, 2.81, 2.85, 2.86, 2.9, 2.95, 2.99, 3.02, 3.04, 3.14, 3.15]}, "next_atom_beyond_those_A": 4.04, "Voronoi_volume_A3": 17.4, "from_the_nearest_Au_site_A": 1.57}, "Cu_to_that_A": 2.58, "host_atoms_well_off_their_sites": 3, "over_the_lowest_form_eV": {"r²SCAN": 0.01}}, {"form": "D", "Cu": {"height_A": 1.35, "neighbours_A": {"Au": [2.45, 2.52, 2.52, 2.57, 2.62, 2.62, 2.72, 2.82, 2.82]}, "next_atom_beyond_those_A": 3.32, "Voronoi_volume_A3": 14.1, "from_the_nearest_Au_site_A": 1.01, "Bader_charge_e": 0.37}, "Au_atom_farthest_off_a_site": {"height_A": 0.25, "neighbours_A": {"Cu": [2.52], "Au": [2.69, 2.73, 2.77, 2.79, 2.87, 2.88, 2.99, 3.0, 3.04, 3.06]}, "next_atom_beyond_those_A": 3.71, "Voronoi_volume_A3": 16.9, "from_the_nearest_Au_site_A": 1.63}, "Cu_to_that_A": 2.52, "host_atoms_well_off_their_sites": 3, "over_the_lowest_form_eV": {"r²SCAN": 0.1}}, {"form": "E", "Cu": {"height_A": 0.77, "neighbours_A": {"Au": [2.47, 2.49, 2.53, 2.53, 2.58, 2.62, 2.72, 2.77]}, "next_atom_beyond_those_A": 3.15, "Voronoi_volume_A3": 14.6, "from_the_nearest_Au_site_A": 1.23, "Bader_charge_e": 0.38}, "Au_atom_farthest_off_a_site": {"height_A": 1.68, "neighbours_A": {"Cu": [2.47], "Au": [2.73, 2.79, 2.8, 2.81, 2.82, 2.83, 2.84, 2.88, 3.1]}, "next_atom_beyond_those_A": 3.73, "Voronoi_volume_A3": 16.7, "from_the_nearest_Au_site_A": 1.28}, "Cu_to_that_A": 2.47, "host_atoms_well_off_their_sites": 2, "over_the_lowest_form_eV": {"r²SCAN": 0.12}}, {"form": "F", "Cu": {"height_A": 0.01, "neighbours_A": {"Au": [2.46, 2.49, 2.53, 2.53, 2.58, 2.62, 2.7, 2.77]}, "next_atom_beyond_those_A": 3.26, "Voronoi_volume_A3": 14.6, "from_the_nearest_Au_site_A": 1.98, "Bader_charge_e": 0.38}, "over_the_lowest_form_eV": {"r²SCAN": 0.13}}, {"form": "G", "Cu": {"height_A": 2.56, "neighbours_A": {"Au": [2.46, 2.55, 2.56, 2.56, 2.57, 2.63, 2.76, 2.79, 3.13, 3.18]}, "next_atom_beyond_those_A": 3.66, "Voronoi_volume_A3": 14.8, "from_the_nearest_Au_site_A": 0.65, "Bader_charge_e": 0.39}, "Au_atom_farthest_off_a_site": {"height_A": 0.12, "neighbours_A": {"Cu": [2.46], "Au": [2.7, 2.71, 2.73, 2.73, 2.74, 2.95, 2.96, 3.0, 3.02]}, "next_atom_beyond_those_A": 3.49, "Voronoi_volume_A3": 16.6, "from_the_nearest_Au_site_A": 1.81}, "Cu_to_that_A": 2.46, "host_atoms_well_off_their_sites": 5, "over_the_lowest_form_eV": {"r²SCAN": 0.24}}], "main_hops": [{"hop": 1, "between_forms": ["one that isn't listed", "one that isn't listed"], "atoms_that_move_A": [["Cu", 2.16], ["Au", 0.83]], "Cu_at_the_top": {"height_A": 0.41, "neighbours_A": {"Au": [2.43, 2.43, 2.56, 2.57, 2.6, 2.63, 2.75, 3.0]}, "next_atom_beyond_those_A": 3.32, "Voronoi_volume_A3": 15.1, "Bader_charge_e": 0.38}, "top_over_the_lowest_form_eV": {"r²SCAN": 0.29}}, {"hop": 2, "between_forms": ["one that isn't listed", "one that isn't listed"], "atoms_that_move_A": [["Cu", 1.96], ["Au", 1.29], ["Au", 0.89]], "Cu_at_the_top": {"height_A": 0.41, "neighbours_A": {"Au": [2.43, 2.43, 2.57, 2.57, 2.61, 2.62, 2.75, 3.0]}, "next_atom_beyond_those_A": 3.3, "Voronoi_volume_A3": 15.1, "Bader_charge_e": 0.38}, "top_over_the_lowest_form_eV": {"r²SCAN": 0.3}}, {"hop": 3, "between_forms": ["E", "F"], "atoms_that_move_A": [["Cu", 2.24], ["Au", 1.03]], "Cu_at_the_top": {"height_A": 0.36, "neighbours_A": {"Au": [2.43, 2.44, 2.57, 2.58, 2.61, 2.63, 2.85, 2.87]}, "next_atom_beyond_those_A": 3.28, "Voronoi_volume_A3": 15.1, "Bader_charge_e": 0.38}, "top_over_its_two_ends_eV": {"r²SCAN": [0.18, 0.18]}, "top_over_the_lowest_form_eV": {"r²SCAN": 0.3}}, {"hop": 4, "between_forms": ["one that isn't listed", "one that isn't listed"], "atoms_that_move_A": [["Cu", 2.25], ["Au", 1.08]], "Cu_at_the_top": {"height_A": 0.32, "neighbours_A": {"Au": [2.43, 2.44, 2.57, 2.57, 2.59, 2.64, 2.77, 2.98]}, "next_atom_beyond_those_A": 3.26, "Voronoi_volume_A3": 15.1, "Bader_charge_e": 0.38}, "top_over_the_lowest_form_eV": {"r²SCAN": 0.31}}, {"hop": 5, "between_forms": ["one that isn't listed", "one that isn't listed"], "atoms_that_move_A": [["Cu", 3.12], ["Au", 1.37]], "Cu_at_the_top": {"height_A": 1.81, "neighbours_A": {"Au": [2.48, 2.5, 2.56, 2.62, 2.62, 2.78, 2.85, 3.07]}, "next_atom_beyond_those_A": 3.25, "Voronoi_volume_A3": 16.1, "Bader_charge_e": 0.41}, "top_over_the_lowest_form_eV": {"r²SCAN": 0.59}}, {"hop": 6, "between_forms": ["G", "D"], "atoms_that_move_A": [["Cu", 3.57], ["Au", 2.01]], "Cu_at_the_top": {"height_A": 1.69, "neighbours_A": {"Au": [2.44, 2.56, 2.57, 2.57, 2.58, 2.84, 2.85, 3.16, 3.17]}, "next_atom_beyond_those_A": 3.76, "Voronoi_volume_A3": 16.6, "Bader_charge_e": 0.39}, "top_over_its_two_ends_eV": {"r²SCAN": [0.4, 0.54]}, "top_over_the_lowest_form_eV": {"r²SCAN": 0.63}}, {"hop": 7, "between_forms": ["one that isn't listed", "one that isn't listed"], "atoms_that_move_A": [["Cu", 2.68]], "Cu_at_the_top": {"height_A": 0.73, "neighbours_A": {"Au": [2.46, 2.47, 2.47, 2.68, 2.68, 2.84]}, "next_atom_beyond_those_A": 3.26, "Voronoi_volume_A3": 17.4, "Bader_charge_e": 0.4}, "top_over_the_lowest_form_eV": {"r²SCAN": 0.65}}], "lowest_route_along_[001]": {"highest_hop": 4, "migration_barrier_eV": {"r²SCAN": 0.31, "PBEsol": 0.37, "RPBE": 0.29}}, "lowest_route_along_[1-30]": {"highest_hop": 7, "migration_barrier_eV": {"r²SCAN": 0.65, "PBEsol": 0.81, "RPBE": 0.57}}}], "result": {"in the perfect crystal": {"carried_in_r²SCAN_by": "Cu in place of Au, with one Au vacancy", "activation_energy_eV": {"r²SCAN": 0.94, "PBEsol": 1.25, "RPBE": 0.79}}, "along [001]": {"carried_in_r²SCAN_by": "Cu as an interstitial, or on a site beside an interstitial Au atom", "activation_energy_eV": {"r²SCAN": 0.66, "PBEsol": 0.81, "RPBE": 0.61}}, "along [1-30]": {"carried_in_r²SCAN_by": "Cu in place of Au, with one Au vacancy", "activation_energy_eV": {"r²SCAN": 0.91, "PBEsol": 1.11, "RPBE": 0.74}}, "segregation_energy_eV_negative_if_bound": {"r²SCAN": -0.23, "PBEsol": -0.26, "RPBE": -0.18}, "easiest_top_over_the_lowest_state_in_the_perfect_crystal_eV": {"r²SCAN": 0.44, "PBEsol": 0.54, "RPBE": 0.43}, "easiest_direction_less_the_perfect_crystal_eV": {"r²SCAN": -0.27, "PBEsol": -0.44, "RPBE": -0.18}, "agreement": "The methods agree on the sign. In r²SCAN, PBEsol and RPBE the activation energy is lower along the boundary. They span 0.26 eV, or 59% of the largest.", "with_the_segregation_energy_counted": {"about": "That difference plus the segregation energy is the change in the activation energy of the flux of Cu, while it's dilute and in equilibrium with the perfect crystal. A strongly bound one soon fills its sites, and then gains less.", "easiest_direction_less_the_perfect_crystal_eV": {"r²SCAN": -0.5, "PBEsol": -0.7, "RPBE": -0.36}, "agreement": "The methods agree on the sign. In r²SCAN, PBEsol and RPBE that flux has a lower activation energy along the boundary. They span 0.34 eV, or 49% of the largest."}, "log10_rates": {"about": "The common logarithm of (kT/h) exp(−E/kT), per second, with that activation energy as E. The prefactor is assumed, and entropies and correlation are left out, so it may be off by a few powers of ten.", "at_100_C": {"easiest direction": {"r²SCAN": 4.0, "PBEsol": 2.0, "RPBE": 4.7, "spread": 2.7}, "perfect crystal": {"r²SCAN": 0.2, "PBEsol": -4.0, "RPBE": 2.2, "spread": 6.2}}, "at_400_C": {"easiest direction": {"r²SCAN": 8.2, "PBEsol": 7.1, "RPBE": 8.6, "spread": 1.5}, "perfect crystal": {"r²SCAN": 6.1, "PBEsol": 3.8, "RPBE": 7.2, "spread": 3.4}}}}, "structures": {"of": "Cu as an interstitial, or on a site beside an interstitial Au atom, at the boundary, relaxed in r²SCAN", "cell_A": [[4.1245, 6.5214, 0.0], [-4.1245, 6.5214, 0.0], [0.0, 0.0, 24.7819]], "boundary_at_z_A": 12.39, "symbols": "Au Au Au Au Au Au Au Au Au Au Au Au Au Au Au Au Au Au Au Au Au Au Au Au Au Au Au Au Au Au Au Au Au Au Au Au Au Au Au Au Au Au Au Au Au Au Au Au Au Au Au Au Au Au Au Au Au Au Au Au Au Au Au Au Au Au Au Au Au Au Au Au Au Au Cu", "lowest_form_A": [[1.03, 4.71, 0.21], [-3.1, 6.75, 0.44], [-1.19, 8.83, 0.66], [-0.87, 2.31, 0.67], [1.03, 7.2, 1.32], [3.19, 5.26, 1.93], [-1.13, 5.27, 1.93], [3.11, 7.11, 22.86], [-1.05, 7.11, 22.86], [1.03, 2.49, 23.34], [1.03, 8.75, 23.65], [-0.49, 11.14, 24.03], [-1.59, 4.63, 24.04], [1.03, 9.79, 2.4], [1.03, 3.2, 2.58], [-1.07, 7.79, 3.24], [3.13, 7.79, 3.24], [-3.1, 5.85, 3.82], [1.03, 5.83, 3.85], [-1.03, 3.88, 4.47], [-1.04, 10.4, 4.47], [1.03, 8.48, 5.07], [1.03, 1.93, 5.17], [-1.04, 6.49, 5.77], [3.1, 6.49, 5.77], [1.03, 4.56, 6.47], [1.03, 11.0, 6.38], [-1.03, 2.56, 7.11], [-1.04, 9.09, 7.12], [-3.1, 7.15, 7.75], [1.02, 7.27, 7.63], [3.2, 5.13, 8.28], [-1.15, 5.13, 8.28], [1.02, 3.15, 9.0], [1.02, 9.69, 9.31], [2.89, 7.64, 9.8], [-0.84, 7.63, 9.8], [-3.1, 5.81, 10.3], [1.02, 6.54, 11.88], [-1.27, 10.88, 10.99], [-0.81, 4.36, 10.99], [1.02, 1.77, 11.37], [2.7, 8.64, 12.5], [-0.66, 8.64, 12.5], [3.11, 5.98, 13.69], [1.03, 3.97, 13.14], [1.02, 10.89, 12.76], [-1.06, 5.98, 13.68], [-3.1, 7.87, 14.24], [1.02, 7.82, 14.54], [-1.06, 3.34, 15.0], [-1.01, 9.86, 15.0], [1.02, 5.23, 15.71], [-3.1, 5.27, 15.59], [3.14, 7.23, 16.33], [-1.08, 7.23, 16.33], [1.03, 9.2, 16.97], [1.03, 2.64, 16.96], [-1.04, 4.61, 17.6], [-1.03, 11.13, 17.59], [1.03, 6.59, 18.25], [-3.1, 6.54, 18.26], [-1.03, 8.53, 18.92], [-1.04, 2.01, 18.93], [1.03, 10.43, 19.52], [1.03, 3.96, 19.57], [3.02, 5.9, 20.18], [-0.97, 5.9, 20.18], [-3.09, 7.91, 20.77], [1.03, 7.86, 20.92], [-1.0, 9.8, 21.57], [-1.07, 3.28, 21.58], [-3.1, 5.35, 21.89], [1.03, 5.23, 22.24], [1.03, 5.67, 9.57]], "top_of_the_easiest_route_A": [[1.03, 4.71, 0.21], [-3.1, 6.75, 0.44], [-1.19, 8.83, 0.66], [-0.87, 2.31, 0.67], [1.03, 7.2, 1.32], [3.19, 5.26, 1.93], [-1.13, 5.27, 1.93], [3.11, 7.11, 22.86], [-1.05, 7.11, 22.86], [1.03, 2.49, 23.34], [1.03, 8.75, 23.65], [-0.49, 11.14, 24.03], [-1.59, 4.63, 24.04], [1.02, 9.79, 2.39], [1.01, 3.21, 2.58], [-1.1, 7.8, 3.23], [3.1, 7.8, 3.24], [-3.12, 5.87, 3.82], [0.98, 5.86, 3.85], [-1.09, 3.91, 4.47], [-1.08, 10.43, 4.45], [0.98, 8.52, 5.07], [0.96, 1.96, 5.16], [-1.12, 6.53, 5.78], [3.03, 6.51, 5.77], [0.94, 4.58, 6.46], [0.93, 11.07, 6.4], [-1.1, 2.62, 7.1], [-1.14, 9.18, 7.04], [-3.24, 7.19, 7.76], [0.96, 7.25, 7.6], [3.04, 5.23, 8.36], [-1.26, 5.21, 8.32], [0.9, 3.21, 9.12], [0.94, 9.82, 9.05], [3.0, 7.79, 9.73], [-1.16, 7.84, 9.52], [-3.19, 6.03, 10.62], [0.8, 5.86, 10.0], [-1.09, 10.58, 10.96], [-0.55, 1.72, 12.43], [0.82, 8.42, 11.47], [-1.86, 8.06, 12.13], [3.31, 5.84, 14.11], [1.11, 4.0, 13.01], [1.09, 10.74, 12.96], [-0.86, 5.91, 13.56], [-2.97, 7.8, 14.59], [1.17, 7.77, 14.22], [-0.96, 3.22, 14.88], [-0.87, 9.66, 14.83], [1.07, 5.14, 15.66], [-2.83, 5.16, 15.72], [3.17, 7.27, 16.47], [-0.85, 7.17, 16.29], [1.1, 9.13, 16.89], [1.16, 2.63, 17.04], [-0.9, 4.53, 17.63], [-0.94, 11.1, 17.53], [1.1, 6.52, 18.26], [-2.98, 6.52, 18.26], [-0.92, 8.49, 18.92], [-1.0, 2.0, 18.98], [1.07, 10.42, 19.48], [1.12, 3.93, 19.61], [3.09, 5.89, 20.16], [-0.91, 5.87, 20.2], [-3.03, 7.88, 20.78], [1.06, 7.83, 20.93], [-0.96, 9.78, 21.58], [-1.05, 3.27, 21.59], [-3.08, 5.32, 21.88], [1.06, 5.22, 22.25], [-1.09, 4.08, 11.01], [-2.1, -0.29, 12.08]]}, "notes_on_the_results": {"doubts": ["For Cu in place of Au, with one Au vacancy, at the boundary: its highest hop along [1-30] moves 4 atoms at once, by 6.3 Å in all, in a cell only 7.7 Å wide, so its barrier may depend on that width.", "For Cu as an interstitial, or on a site beside an interstitial Au atom, at the boundary: in this narrow cell it can travel through its periodic image, by a closed row of displaced atoms or by leaving a part of itself behind, which is no lone defect's route. Such forms, and the hops whose proposed paths do so, were set aside. "]}, "run_times": ["search for forms and paths on the learned potential PET-MAD, 41 runs (73 to 109 atoms): 2 to 2,084 s each on 8 vCPUs (AMD EPYC, Intel Xeon).", "search for forms and paths on the learned potential PET-MAD, 3 runs (73 to 75 atoms): 860 to 4,398 s each on 16 vCPUs (AMD EPYC, Intel Xeon).", "r²SCAN relaxations of forms, paths and saddles in the DFT code, 224 runs (73 to 108 atoms): 39 to 2,553 s each on 8 vCPUs (AMD EPYC, AMD EPYC 9755, Intel Xeon).", "r²SCAN single point, with a search for lower electronic states, in the DFT code, 33 runs (73 to 75 atoms): 649 to 2,127 s each on 8 vCPUs (AMD EPYC, AMD EPYC 9755, Intel Xeon).", "PBEsol stresses of the perfect crystal, for its lattice, in the DFT code (1 atoms): 5 s on 16 vCPUs (AMD EPYC).", "PBEsol single point, with a search for lower electronic states, in the DFT code, 15 runs (73 to 75 atoms): 311 to 1,218 s each on 8 vCPUs (AMD EPYC, AMD EPYC 9755, Intel Xeon).", "RPBE stresses of the perfect crystal, for its lattice, in the DFT code (1 atoms): 8 s on 16 vCPUs (AMD EPYC).", "RPBE single point, with a search for lower electronic states, in the DFT code, 15 runs (73 to 75 atoms): 310 to 939 s each on 8 vCPUs (AMD EPYC, AMD EPYC 9755, Intel Xeon).", "r²SCAN single point, with a search for lower electronic states, in the DFT code, 6 runs (107 to 108 atoms): 35 to 42 s each on one H200.", "PBEsol single point, with a search for lower electronic states, in the DFT code, 4 runs (107 to 108 atoms): 20 to 23 s each on one H200.", "RPBE single point, with a search for lower electronic states, in the DFT code, 2 runs (107 to 108 atoms): 14 to 16 s each on one H100.", "RPBE single point, with a search for lower electronic states, in the DFT code, 2 runs (107 atoms): 15 s each on one H200.", "r²SCAN single point, with a search for lower electronic states, in the DFT code (108 atoms): 219 s on 16 vCPUs (AMD EPYC).", "PBEsol single point, with a search for lower electronic states, in the DFT code (108 atoms): 100 s on 16 vCPUs (AMD EPYC).", "RPBE single point, with a search for lower electronic states, in the DFT code (108 atoms): 82 s on 16 vCPUs (AMD EPYC)."]}